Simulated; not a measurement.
{"material": "R-3m CaCN₂(01-12) on P6₃/mmc InSe(0001)", "family": "junctions of semiconductors and insulators", "design": {"substrate": "InSe", "film": "CaCN2", "fit": 1}, "method": "One abrupt interface between two stoichiometric slabs in vacuum, at 0 K, with the film strained to the substrate. Indices are on the axes of each space group's standard setting. Each crystal was relaxed beforehand in r²SCAN+rVV10 in VASP. The learned potential PET-MAD ranked its faces and endings, and with D3 chose the arrangement, and but for magnetic metals and some other magnets set the film's thinning and inner displacements and each slab's far face, which DFT holds as they are. r²SCAN+rVV10 in our DFT code (PAW, 480 eV, dipole correction) relaxed up to 6 Å on each side of the interface, and the same atoms of each slab alone, for up to three pairs of endings. The values are those of the pair with the highest work of separation less the cost of its two cuts, which is the potential's less what the bare slabs gain in DFT. Band edges are those of the unstrained bulk crystals in HSE06, plus any spin–orbit shift from r²SCAN in VASP, lined up by the atoms' potentials in each slab's middle, and followed to the interface along any field there.", "check_against_measurements": {"summary": "The valence offsets were compared with published measurements on 103 pairs, whatever face was measured, and the conduction offsets on 40, many of them derived from measured gaps. They were 0.91 and 0.93 eV off (root mean square). Half of the valence offsets were within 0.38 eV, but 19 missed by over 1 eV, and the worst by 3.9 eV. Sorted afterwards, those with a face that is said to be made neutral by a partly filled plane, or with a warning of a field, did no better than predicting no change, and those with a gap of over 6 eV were about 1.2 eV off. The work and the dipole are unchecked. About a fifth of the library was added after this comparison: most of its magnets, ordered alloys and semimetals, every crystal of over 24 atoms, and those with Pr, Nd or a noble gas.", "properties": {"valence offset": {"bar": "missed, with a mean error in a change of 0.92 eV, against a bar of 0.35 and 1.76 for predicting no change", "least_change_taken_as_resolved": "0.95 eV"}, "conduction offset": {"bar": "missed, with a mean error in a change of 0.70 eV, against a bar of 0.35 and 1.42 for predicting no change", "least_change_taken_as_resolved": "0.95 eV"}}}, "known_limit": "Our DFT code often warns that a k-mesh, which is shifted off Γ, lacks the crystal's symmetry. For 107 bulk crystals with that warning, the HSE06 gaps were within 0.1 eV of VASP's. Its effect on the slabs is untested.", "warnings": ["Nothing tests how far the two crystals would react in time, or whether this interface could be grown. Other faces, endings or oxygen contents can give very different values."], "substrate": {"formula": "InSe", "space_group": "P6_3/mmc", "lattice_lengths_A": [4.026, 4.026, 16.911], "face": "(0001)", "cells_in_the_ending": 1, "outer_planes_before_relaxing": "Se, In at 1.3 Å", "on_the_relaxed_bare_face": "each element's outermost atom lies at a depth of 0.0 Å for Se and 1.3 Å for In", "hse06_gap_eV": 1.12, "r2scan_rvv10_gap_without_spin_orbit_coupling_eV": 0.81, "spin_orbit_coupling_included": true, "bare_ionisation_energy_eV": 5.69, "bare_electron_affinity_eV": 4.57}, "film": {"formula": "CaCN2", "space_group": "R-3m", "lattice_lengths_A": [3.667, 3.667, 14.834], "face": "(01-12)", "cells_in_the_ending": 1, "outer_planes_before_relaxing": "N, CaC at 0.5 Å, N at 1.0 Å, N at 2.9 Å", "on_the_relaxed_bare_face": "each element's outermost atom lies at a depth of 0.0 Å for N, 0.4 Å for C and 0.5 Å for Ca", "note": "The lattice lengths are the unstrained crystal's, and the bare levels the strained film's.", "hse06_gap_eV": 4.85, "r2scan_rvv10_gap_without_spin_orbit_coupling_eV": 3.92, "spin_orbit_coupling_included": false, "bare_ionisation_energy_eV": 5.54, "bare_electron_affinity_eV": 0.68}, "fit": "6 cells of CaCN₂(01-12) on 8 of InSe(0001), with [2-1-10] along [1-100], in 112.3 Å² and 264 atoms; the film is strained by −0.2% and −4.9% in the plane and +2.6% along its normal", "values": {"valence_offset_eV": 0.01, "conduction_offset_eV": 3.74, "work_of_separation_J_per_m2": 0.32, "shortest_distance_across_A": 3.22, "interface_dipole_eV": -0.14, "alignment": "between types I and II, as the two valence edges are nearly level"}, "standard_errors": {}, "definitions": {"valence_offset_eV": "The film's valence edge less the substrate's.", "conduction_offset_eV": "The film's conduction edge less the substrate's.", "work_of_separation_J_per_m2": "The energy to part the interface into two relaxed slabs, with the film still strained.", "shortest_distance_across_A": "The shortest distance between an atom of the substrate and one of the film.", "interface_dipole_eV": "How far joining raises the film's levels against the substrate's, from where a common vacuum level puts them."}, "search": ["the learned potential PET-MAD, with D3's dispersion, relaxed 32 placings, and has a work of separation of 0.37 J/m² for this one", "InSe ends, before relaxing and in one cell of its face, in Se, In at 1.3 Å", "CaCN₂ ends, before relaxing and in one cell of its face, in N, CaC at 0.5 Å, N at 1.0 Å, N at 2.9 Å"], "other_endings": [], "bonding": "shortest distance across 3.22 Å (Ca–Se, the film's atom first); contacts within 1.17 times their covalent radii and 0.7 Å of both atoms' shortest: Ca–Se 3.6 per nm² at 3.22–3.39 Å", "structure": {"cell_A": [[0.0, 6.973, 0.0], [-16.103, 0.0, 0.0], [0.0, 0.0, 57.6]], "symbols": "Se In In Se Se In In Se Se In In Se Se In In Se Se In In Se Se In In Se Se In In Se Se In In Se Se In In Se Se In In Se Se In In Se Se In In Se Se In In Se Se In In Se Se In In Se Se In In Se Se In In Se Se In In Se Se In In Se Se In In Se Se In In Se Se In In Se Se In In Se Se In In Se N Ca C N N Ca C N N Ca C N N Ca C N N Ca C N N Ca C N N Ca C N N Ca C N N Ca C N N Ca C N N Ca C N N Ca C N N Ca C N N Ca C N N Ca C N N Ca C N N Ca C N N Ca C N N Ca C N N Ca C N N Ca C N N Ca C N N Ca C N N Ca C N N Ca C N N Ca C N N Ca C N N Ca C N N Ca C N N Ca C N N Ca C N N Ca C N N Ca C N N Ca C N N Ca C N N Ca C N N Ca C N N Ca C N N Ca C N N Ca C N N Ca C N N Ca C N", "substrate_atoms": 96, "positions_from_the_learned_potential_A": [[-12.07, 2.33, 6.95], [-10.06, 1.17, 8.22], [-10.06, 1.16, 11.01], [-12.08, 2.32, 12.28], [-10.06, 1.16, 15.41], [-12.08, 2.32, 16.68], [-12.08, 2.32, 19.47], [-10.06, 1.16, 20.74], [-12.08, 2.32, 23.87], [-10.06, 1.17, 25.15], [-10.05, 1.12, 27.96], [-12.11, 2.31, 29.16], [-14.08, 5.82, 6.95], [-12.07, 4.66, 8.22], [-12.08, 4.65, 11.01], [-14.09, 5.81, 12.28], [-12.08, 4.65, 15.41], [-14.09, 5.81, 16.68], [-14.09, 5.81, 19.47], [-12.08, 4.65, 20.74], [-14.09, 5.81, 23.87], [-12.08, 4.65, 25.12], [-12.08, 4.65, 27.9], [-14.07, 5.78, 29.23], [-8.04, 2.33, 6.95], [-6.03, 1.17, 8.22], [-6.04, 1.16, 11.01], [-8.05, 2.32, 12.28], [-6.04, 1.16, 15.41], [-8.05, 2.32, 16.68], [-8.05, 2.32, 19.47], [-6.04, 1.16, 20.74], [-8.05, 2.32, 23.87], [-6.04, 1.17, 25.13], [-6.03, 1.16, 27.92], [-8.03, 2.31, 29.23], [-10.06, 5.82, 6.95], [-8.05, 4.66, 8.22], [-8.05, 4.65, 11.01], [-10.06, 5.81, 12.28], [-8.05, 4.65, 15.41], [-10.06, 5.81, 16.68], [-10.06, 5.81, 19.47], [-8.05, 4.65, 20.74], [-10.06, 5.81, 23.87], [-8.05, 4.64, 25.12], [-8.08, 4.61, 27.9], [-10.07, 5.78, 29.19], [-4.02, 2.33, 6.95], [-2.01, 1.17, 8.22], [-2.01, 1.16, 11.01], [-4.03, 2.32, 12.28], [-2.01, 1.16, 15.41], [-4.03, 2.32, 16.68], [-4.03, 2.32, 19.47], [-2.01, 1.16, 20.74], [-4.03, 2.32, 23.87], [-2.01, 1.16, 25.11], [-2.04, 1.14, 27.89], [-4.01, 2.29, 29.22], [-6.03, 5.82, 6.95], [-4.02, 4.66, 8.22], [-4.03, 4.65, 11.01], [-6.04, 5.81, 12.28], [-4.03, 4.65, 15.41], [-6.04, 5.81, 16.68], [-6.04, 5.81, 19.47], [-4.03, 4.65, 20.74], [-6.04, 5.81, 23.87], [-4.02, 4.65, 25.14], [-4.03, 4.59, 27.95], [-6.08, 5.79, 29.14], [-16.1, 2.33, 6.95], [-14.08, 1.17, 8.22], [-14.09, 1.16, 11.01], [-16.1, 2.32, 12.28], [-14.09, 1.16, 15.41], [-16.1, 2.32, 16.68], [-16.1, 2.32, 19.47], [-14.09, 1.16, 20.74], [-16.1, 2.32, 23.87], [-14.09, 1.16, 25.13], [-14.12, 1.11, 27.92], [-0.04, 2.3, 29.15], [-2.01, 5.82, 6.95], [-16.1, 4.66, 8.22], [0.0, 4.65, 11.01], [-2.01, 5.81, 12.28], [0.0, 4.65, 15.41], [-2.01, 5.81, 16.68], [-2.01, 5.81, 19.47], [0.0, 4.65, 20.74], [-2.01, 5.81, 23.87], [-16.1, 4.66, 25.14], [-16.09, 4.63, 27.94], [-2.02, 5.8, 29.2], [-15.56, 3.98, 50.65], [-14.07, 5.72, 50.13], [-0.59, 3.98, 50.21], [-12.47, 3.98, 49.74], [-14.33, 5.72, 47.74], [-12.74, 3.98, 47.25], [-15.43, 5.72, 47.2], [-0.43, 2.24, 46.67], [-13.14, 3.93, 44.82], [-0.8, 5.76, 44.24], [-14.22, 4.01, 44.24], [-15.3, 4.09, 43.67], [-1.16, 5.68, 41.83], [-15.66, 4.01, 41.25], [-12.97, 5.75, 41.25], [-14.05, 2.35, 40.67], [-16.02, 3.93, 38.83], [-14.41, 5.76, 38.25], [-0.99, 4.01, 38.25], [-12.81, 4.09, 37.68], [-14.79, 5.78, 35.82], [-13.2, 4.05, 35.25], [-15.89, 5.79, 35.29], [-0.88, 2.31, 34.75], [-13.47, 4.05, 32.77], [-1.19, 5.79, 32.35], [-14.62, 4.07, 32.34], [-15.76, 4.09, 31.91], [-10.19, 3.98, 50.65], [-8.7, 5.72, 50.13], [-11.32, 3.98, 50.21], [-7.1, 3.98, 49.74], [-8.96, 5.72, 47.74], [-7.37, 3.98, 47.25], [-10.06, 5.72, 47.2], [-11.16, 2.24, 46.67], [-7.78, 3.93, 44.82], [-11.54, 5.76, 44.24], [-8.85, 4.01, 44.24], [-9.93, 4.09, 43.67], [-11.9, 5.68, 41.83], [-10.29, 4.01, 41.25], [-7.61, 5.75, 41.25], [-8.69, 2.35, 40.67], [-10.65, 3.93, 38.83], [-9.04, 5.76, 38.25], [-11.73, 4.01, 38.25], [-7.44, 4.09, 37.68], [-9.42, 5.79, 35.83], [-7.83, 4.06, 35.25], [-10.52, 5.79, 35.29], [-11.62, 2.31, 34.75], [-8.1, 4.07, 32.78], [-11.88, 5.79, 32.36], [-9.25, 4.04, 32.34], [-10.39, 4.03, 31.92], [-4.82, 3.98, 50.65], [-3.34, 5.72, 50.13], [-5.95, 3.98, 50.21], [-1.73, 3.98, 49.74], [-3.6, 5.72, 47.74], [-2.01, 3.98, 47.25], [-4.69, 5.72, 47.2], [-5.8, 2.24, 46.67], [-2.41, 3.93, 44.82], [-6.17, 5.76, 44.24], [-3.49, 4.01, 44.24], [-4.56, 4.09, 43.67], [-6.53, 5.68, 41.83], [-4.92, 4.01, 41.25], [-2.24, 5.75, 41.25], [-3.32, 2.35, 40.67], [-5.28, 3.93, 38.83], [-3.68, 5.76, 38.25], [-6.36, 4.01, 38.25], [-2.07, 4.09, 37.68], [-4.05, 5.79, 35.83], [-2.47, 4.05, 35.24], [-5.15, 5.8, 35.29], [-6.25, 2.32, 34.75], [-2.73, 4.03, 32.77], [-6.51, 5.8, 32.34], [-3.89, 4.04, 32.33], [-5.02, 4.05, 31.9], [-15.56, 0.49, 50.65], [-14.07, 2.24, 50.13], [-0.59, 0.49, 50.21], [-12.47, 0.49, 49.74], [-14.33, 2.23, 47.74], [-12.74, 0.49, 47.25], [-15.43, 2.23, 47.2], [-0.43, 5.72, 46.67], [-13.14, 0.45, 44.82], [-0.8, 2.27, 44.24], [-14.22, 0.53, 44.24], [-15.3, 0.61, 43.67], [-1.16, 2.19, 41.83], [-15.66, 0.53, 41.25], [-12.97, 2.27, 41.25], [-14.05, 5.84, 40.67], [-16.02, 0.45, 38.83], [-14.41, 2.27, 38.25], [-0.99, 0.53, 38.25], [-12.81, 0.61, 37.68], [-14.78, 2.3, 35.83], [-13.2, 0.56, 35.25], [-15.88, 2.31, 35.29], [-0.89, 5.8, 34.75], [-13.46, 0.54, 32.78], [-1.13, 2.31, 32.35], [-14.62, 0.54, 32.34], [-15.76, 0.54, 31.92], [-10.19, 0.49, 50.65], [-8.7, 2.24, 50.13], [-11.32, 0.49, 50.21], [-7.1, 0.49, 49.74], [-8.96, 2.23, 47.74], [-7.37, 0.49, 47.25], [-10.06, 2.23, 47.2], [-11.16, 5.72, 46.67], [-7.78, 0.45, 44.82], [-11.54, 2.27, 44.24], [-8.85, 0.53, 44.24], [-9.93, 0.61, 43.67], [-11.9, 2.19, 41.83], [-10.29, 0.53, 41.25], [-7.61, 2.27, 41.25], [-8.69, 5.84, 40.67], [-10.65, 0.45, 38.83], [-9.04, 2.27, 38.25], [-11.73, 0.53, 38.25], [-7.44, 0.61, 37.68], [-9.42, 2.31, 35.82], [-7.83, 0.57, 35.25], [-10.52, 2.31, 35.29], [-11.62, 5.79, 34.76], [-8.1, 0.56, 32.78], [-11.91, 2.3, 32.34], [-9.25, 0.57, 32.34], [-10.39, 0.58, 31.91], [-4.82, 0.49, 50.65], [-3.34, 2.24, 50.13], [-5.95, 0.49, 50.21], [-1.73, 0.49, 49.74], [-3.6, 2.23, 47.74], [-2.01, 0.49, 47.25], [-4.69, 2.23, 47.2], [-5.8, 5.72, 46.67], [-2.41, 0.45, 44.82], [-6.17, 2.27, 44.24], [-3.49, 0.53, 44.24], [-4.56, 0.61, 43.67], [-6.53, 2.19, 41.83], [-4.92, 0.53, 41.25], [-2.24, 2.27, 41.25], [-3.32, 5.84, 40.67], [-5.28, 0.45, 38.83], [-3.68, 2.27, 38.25], [-6.36, 0.53, 38.25], [-2.07, 0.61, 37.68], [-4.06, 2.3, 35.83], [-2.47, 0.57, 35.24], [-5.15, 2.31, 35.29], [-6.25, 5.8, 34.75], [-2.74, 0.58, 32.77], [-6.55, 2.31, 32.34], [-3.89, 0.58, 32.33], [-5.03, 0.58, 31.91]], "relaxed_positions_A": [[-12.07, 2.33, 6.95], [-10.06, 1.17, 8.22], [-10.06, 1.16, 11.01], [-12.08, 2.32, 12.28], [-10.06, 1.16, 15.41], [-12.08, 2.32, 16.68], [-12.08, 2.32, 19.47], [-10.06, 1.16, 20.74], [-12.08, 2.32, 23.87], [-10.06, 1.17, 25.15], [-10.05, 1.13, 27.96], [-12.1, 2.32, 29.15], [-14.08, 5.82, 6.95], [-12.07, 4.66, 8.22], [-12.08, 4.65, 11.01], [-14.09, 5.81, 12.28], [-12.08, 4.65, 15.41], [-14.09, 5.81, 16.68], [-14.09, 5.81, 19.47], [-12.08, 4.65, 20.74], [-14.09, 5.81, 23.87], [-12.08, 4.65, 25.12], [-12.08, 4.66, 27.9], [-14.06, 5.79, 29.23], [-8.04, 2.33, 6.95], [-6.03, 1.17, 8.22], [-6.04, 1.16, 11.01], [-8.05, 2.32, 12.28], [-6.04, 1.16, 15.41], [-8.05, 2.32, 16.68], [-8.05, 2.32, 19.47], [-6.04, 1.16, 20.74], [-8.05, 2.32, 23.87], [-6.04, 1.17, 25.13], [-6.03, 1.17, 27.93], [-8.03, 2.32, 29.22], [-10.06, 5.82, 6.95], [-8.05, 4.66, 8.22], [-8.05, 4.65, 11.01], [-10.06, 5.81, 12.28], [-8.05, 4.65, 15.41], [-10.06, 5.81, 16.68], [-10.06, 5.81, 19.47], [-8.05, 4.65, 20.74], [-10.06, 5.81, 23.87], [-8.05, 4.64, 25.12], [-8.08, 4.61, 27.9], [-10.06, 5.78, 29.18], [-4.02, 2.33, 6.95], [-2.01, 1.17, 8.22], [-2.01, 1.16, 11.01], [-4.03, 2.32, 12.28], [-2.01, 1.16, 15.41], [-4.03, 2.32, 16.68], [-4.03, 2.32, 19.47], [-2.01, 1.16, 20.74], [-4.03, 2.32, 23.87], [-2.01, 1.16, 25.11], [-2.03, 1.15, 27.88], [-4.0, 2.29, 29.21], [-6.03, 5.82, 6.95], [-4.02, 4.66, 8.22], [-4.03, 4.65, 11.01], [-6.04, 5.81, 12.28], [-4.03, 4.65, 15.41], [-6.04, 5.81, 16.68], [-6.04, 5.81, 19.47], [-4.03, 4.65, 20.74], [-6.04, 5.81, 23.87], [-4.02, 4.65, 25.15], [-4.03, 4.6, 27.95], [-6.08, 5.8, 29.14], [-16.1, 2.33, 6.95], [-14.08, 1.17, 8.22], [-14.09, 1.16, 11.01], [-16.1, 2.32, 12.28], [-14.09, 1.16, 15.41], [-16.1, 2.32, 16.68], [-16.1, 2.32, 19.47], [-14.09, 1.16, 20.74], [-16.1, 2.32, 23.87], [-14.09, 1.16, 25.13], [-14.11, 1.11, 27.92], [-0.03, 2.3, 29.15], [-2.01, 5.82, 6.95], [-16.1, 4.66, 8.22], [0.0, 4.65, 11.01], [-2.01, 5.81, 12.28], [0.0, 4.65, 15.41], [-2.01, 5.81, 16.68], [-2.01, 5.81, 19.47], [0.0, 4.65, 20.74], [-2.01, 5.81, 23.87], [-16.1, 4.66, 25.15], [-16.09, 4.64, 27.95], [-2.02, 5.81, 29.19], [-15.56, 3.98, 50.62], [-14.07, 5.72, 50.1], [-0.59, 3.97, 50.18], [-12.47, 3.97, 49.72], [-14.33, 5.72, 47.71], [-12.74, 3.97, 47.22], [-15.43, 5.72, 47.17], [-0.43, 2.23, 46.64], [-13.15, 3.93, 44.79], [-0.81, 5.75, 44.21], [-14.22, 4.01, 44.22], [-15.3, 4.09, 43.64], [-1.16, 5.67, 41.8], [-15.66, 4.01, 41.22], [-12.98, 5.75, 41.22], [-14.05, 2.35, 40.64], [-16.02, 3.93, 38.8], [-14.41, 5.75, 38.22], [-0.99, 4.01, 38.22], [-12.81, 4.09, 37.65], [-14.79, 5.79, 35.8], [-13.21, 4.05, 35.24], [-15.9, 5.79, 35.28], [-0.89, 2.31, 34.75], [-13.46, 4.06, 32.77], [-1.17, 5.8, 32.36], [-14.62, 4.07, 32.33], [-15.76, 4.08, 31.9], [-10.19, 3.98, 50.62], [-8.7, 5.72, 50.1], [-11.32, 3.97, 50.18], [-7.1, 3.97, 49.72], [-8.96, 5.72, 47.71], [-7.38, 3.97, 47.22], [-10.06, 5.72, 47.17], [-11.17, 2.23, 46.64], [-7.78, 3.93, 44.79], [-11.54, 5.75, 44.21], [-8.86, 4.01, 44.22], [-9.93, 4.09, 43.64], [-11.9, 5.67, 41.8], [-10.29, 4.01, 41.22], [-7.61, 5.75, 41.22], [-8.69, 2.35, 40.64], [-10.65, 3.93, 38.8], [-9.05, 5.75, 38.22], [-11.73, 4.01, 38.22], [-7.44, 4.09, 37.65], [-9.42, 5.79, 35.81], [-7.84, 4.05, 35.24], [-10.52, 5.79, 35.28], [-11.63, 2.31, 34.76], [-8.1, 4.07, 32.76], [-11.87, 5.79, 32.37], [-9.25, 4.05, 32.33], [-10.39, 4.03, 31.9], [-4.83, 3.98, 50.62], [-3.34, 5.72, 50.1], [-5.96, 3.97, 50.18], [-1.74, 3.97, 49.72], [-3.6, 5.72, 47.71], [-2.01, 3.97, 47.22], [-4.7, 5.72, 47.17], [-5.8, 2.23, 46.64], [-2.41, 3.93, 44.79], [-6.17, 5.75, 44.21], [-3.49, 4.01, 44.22], [-4.57, 4.09, 43.64], [-6.53, 5.67, 41.8], [-4.93, 4.01, 41.22], [-2.24, 5.75, 41.22], [-3.32, 2.35, 40.64], [-5.28, 3.93, 38.8], [-3.68, 5.75, 38.22], [-6.36, 4.01, 38.22], [-2.07, 4.09, 37.65], [-4.05, 5.79, 35.81], [-2.48, 4.05, 35.24], [-5.15, 5.8, 35.28], [-6.26, 2.31, 34.74], [-2.73, 4.03, 32.76], [-6.5, 5.8, 32.36], [-3.88, 4.04, 32.32], [-5.02, 4.04, 31.89], [-15.56, 0.49, 50.62], [-14.07, 2.23, 50.1], [-0.59, 0.49, 50.18], [-12.47, 0.49, 49.72], [-14.33, 2.23, 47.71], [-12.74, 0.49, 47.22], [-15.43, 2.23, 47.17], [-0.43, 5.72, 46.64], [-13.15, 0.44, 44.79], [-0.81, 2.27, 44.21], [-14.22, 0.52, 44.22], [-15.3, 0.6, 43.64], [-1.16, 2.19, 41.8], [-15.66, 0.52, 41.22], [-12.98, 2.26, 41.22], [-14.05, 5.83, 40.64], [-16.02, 0.44, 38.8], [-14.41, 2.27, 38.22], [-0.99, 0.52, 38.22], [-12.81, 0.6, 37.65], [-14.78, 2.3, 35.81], [-13.21, 0.56, 35.24], [-15.89, 2.31, 35.28], [-0.9, 5.8, 34.75], [-13.46, 0.55, 32.77], [-1.12, 2.31, 32.37], [-14.62, 0.55, 32.33], [-15.75, 0.54, 31.9], [-10.19, 0.49, 50.62], [-8.7, 2.23, 50.1], [-11.32, 0.49, 50.18], [-7.1, 0.49, 49.72], [-8.96, 2.23, 47.71], [-7.38, 0.49, 47.22], [-10.06, 2.23, 47.17], [-11.17, 5.72, 46.64], [-7.78, 0.44, 44.79], [-11.54, 2.27, 44.21], [-8.86, 0.52, 44.22], [-9.93, 0.6, 43.64], [-11.9, 2.19, 41.8], [-10.29, 0.52, 41.22], [-7.61, 2.26, 41.22], [-8.69, 5.83, 40.64], [-10.65, 0.44, 38.8], [-9.05, 2.27, 38.22], [-11.73, 0.52, 38.22], [-7.44, 0.6, 37.65], [-9.42, 2.31, 35.8], [-7.84, 0.57, 35.24], [-10.52, 2.31, 35.28], [-11.63, 5.79, 34.75], [-8.1, 0.56, 32.76], [-11.89, 2.3, 32.36], [-9.25, 0.57, 32.33], [-10.39, 0.58, 31.9], [-4.83, 0.49, 50.62], [-3.34, 2.23, 50.1], [-5.96, 0.49, 50.18], [-1.74, 0.49, 49.72], [-3.6, 2.23, 47.71], [-2.01, 0.49, 47.22], [-4.7, 2.23, 47.17], [-5.8, 5.72, 46.64], [-2.41, 0.44, 44.79], [-6.17, 2.27, 44.21], [-3.49, 0.52, 44.22], [-4.57, 0.6, 43.64], [-6.53, 2.19, 41.8], [-4.93, 0.52, 41.22], [-2.24, 2.26, 41.22], [-3.32, 5.83, 40.64], [-5.28, 0.44, 38.8], [-3.68, 2.27, 38.22], [-6.36, 0.52, 38.22], [-2.07, 0.6, 37.65], [-4.05, 2.31, 35.81], [-2.48, 0.57, 35.24], [-5.16, 2.31, 35.27], [-6.26, 5.8, 34.75], [-2.73, 0.59, 32.76], [-6.53, 2.31, 32.35], [-3.88, 0.58, 32.32], [-5.02, 0.58, 31.89]], "largest_force_eV_per_A": 0.074}, "run_times": ["structure search with the learned potential PET-MAD and D3 (264 atoms): 728 s on 16 vCPUs (AMD EPYC).", "r²SCAN+rVV10 potentials and edges of a bulk crystal in our DFT code, 2 runs (4 to 8 atoms): 5 to 8 s each on 16 vCPUs (AMD EPYC, Intel Xeon).", "HSE06 band edges of a bulk crystal in our DFT code, 2 runs (4 to 8 atoms): 8 to 14 s each on 16 vCPUs (Intel Xeon).", "r²SCAN+rVV10 relaxation of a slab in our DFT code, 3 runs (96 to 264 atoms): 163 to 735 s each on 16 vCPUs (Intel Xeon).", "r²SCAN+rVV10 single point of a slab in our DFT code (264 atoms): 268 s on 60 vCPUs (AMD EPYC).", "r²SCAN+rVV10 single point of a slab in our DFT code, 2 runs (96 to 168 atoms): 140 to 180 s each on 16 vCPUs (Intel Xeon)."]}